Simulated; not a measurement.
{"series": "OH replaced by X (0.9 per nm²), on a rearranged form of amorphous InGaZnO₄ with OH", "what_changes": "the halogen X", "about": "These values are gathered from the members' own records, and the series may have further members that aren't given here. A pair of members is compared in the methods that have both. The methods disagree on it if two put it in opposite orders, each by more than any stated margin, and it's otherwise too close to tell if one is within that margin. Signs are counted likewise. A percentage is null where the mean size is within the margin. Agreement between methods doesn't show that they're right.", "quantities": [{"quantity": "the mean energy of OH(surface) + HX(g) → X(surface) + H₂O(g), in eV", "methods_and_checks": ["r²SCAN+rVV10, on the lowest structures that a search on learned potentials and DFT's relaxations found. A mean or a change counts from the starting surface. RPBE, rev-vdW-DF2 and HSE06 are single points on the r²SCAN+rVV10 structures and lattice, and of those only rev-vdW-DF2 has dispersion. The cell keeps the untreated lattice, so a modified layer can be strained. Energies have no zero-point, thermal or spin–orbit terms, and none is a barrier. These values haven't been checked against measurements. The starting surface is a rearranged form, which a search with nothing added found below the surface as it was first made."], "members": [{"member": "F", "note": "The added atoms lie on the surface, and break none of its back bonds.", "r²SCAN+rVV10": -0.38, "RPBE": -0.48, "rev-vdW-DF2": -0.35, "HSE06": -0.44}, {"member": "Cl", "note": "The added atoms lie on the surface, and break none of its back bonds.", "r²SCAN+rVV10": -0.89, "RPBE": -0.96, "rev-vdW-DF2": -0.93, "HSE06": -0.95}, {"member": "Br", "note": "The added atoms lie on the surface, and break none of its back bonds.", "r²SCAN+rVV10": -1.08, "RPBE": -1.1, "rev-vdW-DF2": -1.11, "HSE06": -1.12}], "agreement": {"margin": 0.03, "all methods": {"on_each_member's_sign": {"agree": 3, "disagree": 0}, "on_each_pair's_order": {"agree": 3, "disagree": 0}}, "RPBE against r²SCAN+rVV10": {"on_each_member's_sign": {"agree": 3, "disagree": 0}, "on_each_pair's_order": {"agree": 3, "disagree": 0}, "mean_difference": -0.0633, "mean_absolute_difference_as_percent_of_the_mean_size": 8.1, "mean_absolute_difference_in_changes_between_members_as_percent_of_their_mean_size": 11.4}, "rev-vdW-DF2 against r²SCAN+rVV10": {"on_each_member's_sign": {"agree": 3, "disagree": 0}, "on_each_pair's_order": {"agree": 3, "disagree": 0}, "mean_difference": -0.0133, "mean_absolute_difference_as_percent_of_the_mean_size": 4.3, "mean_absolute_difference_in_changes_between_members_as_percent_of_their_mean_size": 10.0}, "HSE06 against r²SCAN+rVV10": {"on_each_member's_sign": {"agree": 3, "disagree": 0}, "on_each_pair's_order": {"agree": 3, "disagree": 0}, "mean_difference": -0.0533, "mean_absolute_difference_as_percent_of_the_mean_size": 6.8, "mean_absolute_difference_in_changes_between_members_as_percent_of_their_mean_size": 2.9}}}, {"quantity": "the rise of the vacuum level over the slab's inside, in eV", "methods_and_checks": ["r²SCAN+rVV10, on the lowest structures that a search on learned potentials and DFT's relaxations found. A mean or a change counts from the starting surface. RPBE, rev-vdW-DF2 and HSE06 are single points on the r²SCAN+rVV10 structures and lattice, and of those only rev-vdW-DF2 has dispersion. The cell keeps the untreated lattice, so a modified layer can be strained. Energies have no zero-point, thermal or spin–orbit terms, and none is a barrier. These values haven't been checked against measurements. The starting surface is a rearranged form, which a search with nothing added found below the surface as it was first made."], "members": [{"member": "F", "r²SCAN+rVV10": 0.07, "RPBE": 0.06, "rev-vdW-DF2": 0.06, "HSE06": 0.06}, {"member": "Cl", "r²SCAN+rVV10": 0.51, "RPBE": 0.5, "rev-vdW-DF2": 0.49, "HSE06": 0.52}, {"member": "Br", "r²SCAN+rVV10": 0.52, "RPBE": 0.5, "rev-vdW-DF2": 0.48, "HSE06": 0.52}], "agreement": {"margin": 0.03, "all methods": {"on_each_member's_sign": {"agree": 3, "disagree": 0}, "on_each_pair's_order": {"agree": 2, "disagree": 0, "too_close_to_tell": 1}}, "RPBE against r²SCAN+rVV10": {"on_each_member's_sign": {"agree": 3, "disagree": 0}, "on_each_pair's_order": {"agree": 2, "disagree": 0, "too_close_to_tell": 1}, "mean_difference": -0.0133, "mean_absolute_difference_as_percent_of_the_mean_size": 3.6, "mean_absolute_difference_in_changes_between_members_as_percent_of_their_mean_size": 2.2}, "rev-vdW-DF2 against r²SCAN+rVV10": {"on_each_member's_sign": {"agree": 3, "disagree": 0}, "on_each_pair's_order": {"agree": 2, "disagree": 0, "too_close_to_tell": 1}, "mean_difference": -0.0233, "mean_absolute_difference_as_percent_of_the_mean_size": 6.4, "mean_absolute_difference_in_changes_between_members_as_percent_of_their_mean_size": 6.7}, "HSE06 against r²SCAN+rVV10": {"on_each_member's_sign": {"agree": 3, "disagree": 0}, "on_each_pair's_order": {"agree": 2, "disagree": 0, "too_close_to_tell": 1}, "mean_difference": 0.0, "mean_absolute_difference_as_percent_of_the_mean_size": 1.8, "mean_absolute_difference_in_changes_between_members_as_percent_of_their_mean_size": 4.4}}}]}